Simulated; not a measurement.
{"material": "amorphous Si₅₆Mg₃₉Al₅ oxide", "family": "silicate, aluminate and oxynitride glasses", "design": {"Al": 5, "Mg": 39, "Sr": 0, "La": 0, "Y": 0, "Sc": 0, "Ta": 0, "Ti": 0, "nitrogen": 0}, "nominal_atomic_percent": {"Si": 21.66, "Mg": 15.09, "Al": 1.93, "O": 61.31}, "method": "One small cell of this glass, which a learned potential quenched from the melt. r²SCAN in the DFT code relaxed the atoms without spin, in a cell whose volume the potential had set, and HSE06 was run on the result. A gap lies between a cell's highest filled and lowest empty levels at Γ, so tail and defect states count. The formation energy is from the elements' crystals and O₂ and N₂ molecules, with no correction. The quench is many orders of magnitude faster than any real melt's, and the glass has no hydrogen or pores, so a deposited film may be denser or lighter. This composition may crystallise or unmix when it is really melted.", "check_against_measurements": "None of these values has been checked against measurements.", "atoms_in_the_cell": {"Al": 2, "Mg": 12, "O": 49, "Si": 17}, "shows_crystalline_order": false, "formation_energy_ev_per_atom": -2.95, "r2scan_gap_ev": 4.279, "hse06_gap_ev": 5.361, "relaxation": {"converged": true, "steps": 5, "energy_change_ev": -0.066, "largest_force_left_ev_per_angstrom": 0.036}, "structure_from_the_learned_potential": {"cubic_cell_side_angstrom": 10.182, "positions_angstrom": {"Al": [[5.321, 9.864, 3.532], [8.716, 9.761, 5.71]], "Mg": [[3.906, 9.998, 8.234], [6.947, 8.409, 7.468], [3.753, 5.958, 10.087], [1.275, 8.188, 8.545], [2.018, 2.016, 3.815], [2.898, 4.763, 3.144], [8.454, 9.972, 1.606], [1.107, 0.167, 0.748], [5.833, 5.51, 1.873], [8.556, 6.828, 10.164], [1.798, 0.421, 6.299], [3.792, 7.761, 2.402]], "O": [[8.264, 1.086, 4.98], [5.009, 8.225, 4.015], [0.019, 9.077, 5.074], [5.072, 7.208, 0.909], [9.385, 0.201, 10.092], [2.562, 8.777, 7.084], [0.33, 4.654, 6.895], [3.758, 2.995, 3.529], [1.096, 2.154, 2.051], [9.734, 4.252, 2.793], [8.466, 6.243, 6.558], [1.21, 2.313, 5.635], [7.595, 8.387, 5.492], [7.519, 8.357, 1.112], [0.037, 9.73, 2.445], [4.249, 9.76, 2.113], [5.46, 9.597, 9.974], [3.199, 6.804, 8.489], [8.838, 6.497, 3.916], [6.451, 6.135, 4.942], [5.035, 8.551, 7.417], [7.715, 5.565, 1.607], [8.35, 9.841, 7.49], [9.594, 3.279, 0.37], [8.91, 2.074, 8.324], [4.979, 1.818, 0.77], [2.483, 6.14, 1.476], [2.072, 0.107, 4.218], [8.548, 4.718, 8.665], [4.897, 0.891, 4.645], [2.736, 3.869, 7.117], [3.015, 0.289, 10.029], [1.757, 4.643, 4.641], [10.004, 6.815, 8.608], [4.979, 3.153, 5.942], [6.897, 0.21, 2.934], [0.649, 0.057, 7.961], [9.989, 6.582, 1.549], [6.905, 7.396, 9.107], [4.465, 5.912, 3.32], [3.444, 1.297, 7.138], [4.805, 3.036, 8.552], [1.708, 7.937, 3.03], [3.99, 6.663, 5.891], [6.477, 2.769, 3.773], [1.391, 8.334, 0.37], [8.614, 1.92, 2.408], [7.021, 3.038, 9.959], [4.866, 4.458, 0.552]], "Si": [[1.489, 3.881, 6.018], [1.289, 7.26, 1.547], [4.986, 6.727, 4.636], [6.219, 8.155, 0.192], [0.915, 9.292, 3.721], [8.503, 3.246, 9.358], [3.723, 7.612, 7.194], [7.564, 1.553, 3.624], [9.86, 2.879, 1.912], [9.374, 0.502, 8.499], [9.008, 5.669, 2.535], [3.963, 2.814, 7.181], [5.402, 3.104, 10.04], [9.489, 5.612, 7.652], [7.9, 6.818, 5.181], [4.983, 2.485, 4.454], [4.377, 0.331, 0.687]]}}, "structure_relaxed_by_dft": {"cubic_cell_side_angstrom": 10.182, "positions_angstrom": {"Al": [[5.307, 9.872, 3.535], [8.71, 9.771, 5.705]], "Mg": [[3.878, 9.997, 8.189], [6.94, 8.404, 7.473], [3.769, 5.943, 10.076], [1.261, 8.209, 8.531], [1.997, 2.026, 3.812], [2.914, 4.77, 3.181], [8.454, 9.963, 1.616], [1.098, 0.183, 0.741], [5.851, 5.491, 1.884], [8.556, 6.778, 10.151], [1.785, 0.462, 6.302], [3.811, 7.742, 2.4]], "O": [[8.253, 1.087, 4.974], [5.008, 8.226, 4.013], [0.016, 9.101, 5.079], [5.104, 7.181, 0.919], [9.365, 0.217, 10.087], [2.551, 8.765, 7.083], [0.317, 4.649, 6.896], [3.748, 2.989, 3.527], [1.075, 2.137, 2.048], [9.748, 4.24, 2.81], [8.457, 6.253, 6.578], [1.209, 2.329, 5.626], [7.597, 8.388, 5.49], [7.54, 8.34, 1.115], [0.044, 9.732, 2.444], [4.246, 9.752, 2.101], [5.471, 9.562, 9.959], [3.228, 6.809, 8.492], [8.837, 6.477, 3.925], [6.45, 6.146, 4.96], [5.031, 8.556, 7.378], [7.735, 5.553, 1.61], [8.347, 9.85, 7.49], [9.572, 3.272, 0.381], [8.938, 2.096, 8.302], [4.998, 1.791, 0.756], [2.505, 6.16, 1.483], [2.069, 0.126, 4.218], [8.558, 4.741, 8.702], [4.906, 0.894, 4.657], [2.727, 3.886, 7.113], [3.023, 0.266, 10.009], [1.768, 4.673, 4.658], [9.996, 6.826, 8.6], [4.953, 3.175, 5.93], [6.886, 0.216, 2.928], [0.651, 0.07, 7.971], [10.005, 6.575, 1.564], [6.908, 7.378, 9.106], [4.492, 5.905, 3.33], [3.435, 1.311, 7.126], [4.779, 3.036, 8.556], [1.72, 7.947, 3.041], [3.968, 6.651, 5.885], [6.465, 2.78, 3.77], [1.382, 8.333, 0.369], [8.604, 1.917, 2.419], [7.019, 3.027, 9.93], [4.88, 4.435, 0.572]], "Si": [[1.485, 3.888, 6.017], [1.301, 7.272, 1.559], [4.982, 6.731, 4.646], [6.241, 8.135, 0.193], [0.916, 9.309, 3.731], [8.506, 3.247, 9.348], [3.717, 7.614, 7.185], [7.546, 1.56, 3.625], [9.844, 2.872, 1.92], [9.378, 0.518, 8.495], [9.027, 5.657, 2.545], [3.944, 2.828, 7.173], [5.404, 3.085, 10.033], [9.49, 5.609, 7.656], [7.903, 6.819, 5.19], [4.975, 2.488, 4.459], [4.389, 0.3, 0.661]]}}, "run_times": ["a learned potential's quench at 7 K/ps in LAMMPS, 4 melts to a run, 4 runs (398 to 401 atoms): 4,265 to 4,603 s each on 4 vCPUs (AMD EPYC).", "a learned potential's quench of 6 small cells in LAMMPS (80 atoms): 217 s on 4 vCPUs (AMD EPYC).", "r²SCAN relaxation, 6 runs (80 to 83 atoms): 18 to 56 s each on 16 vCPUs (AMD EPYC, Intel Xeon).", "r²SCAN single point, 6 runs (80 to 83 atoms): 8 to 18 s each on 16 vCPUs (Intel Xeon).", "HSE06 single point, 6 runs (80 to 83 atoms): 21 to 42 s each on 16 vCPUs (Intel Xeon)."]}